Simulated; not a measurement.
{"series": "Adsorption of CHF3 on β-Si₃N₄(0001)", "what_changes": "how the surface is ended", "about": "These values are gathered from the members' own records, and the series may have further members that aren't given here. A pair of members is compared in the methods that have both. The methods disagree on it if two put it in opposite orders, each by more than any stated margin, and it's otherwise too close to tell if one is within that margin. Signs are counted likewise. A percentage is null where the mean size is within the margin. Agreement between methods doesn't show that they're right.", "quantities": [{"quantity": "adsorption energy, in eV", "methods_and_checks": ["Plane-wave PAW DFT, with one adsorbate in a periodic slab's cell. A learned potential proposed the poses, r²SCAN+rVV10 relaxed the best, and the other functionals took its lowest structure, which they relaxed again on metals and left as it was elsewhere, so another form may be lower in them. Each value is for the lowest structure found in which the adsorbate stays whole, counted from the clean slab and the free adsorbate, and is negative for binding. A member that reacted in every start, or in effect in its lowest structure, is missing. Reactions weren't searched for and no barrier was calculated, so a member with no remark on a lower product may be only metastable too. Members can also differ in their cell, as each one's coverage shows, and unlike surfaces in their slab's thickness and in how fully they're ended."], "members": [{"member": "bare β-Si₃N₄(0001)", "note": "0.7 per nm²; F bonded to the surface's Si at 1.80 Å; counted from a metastable form of the clean slab; the search also met a lower product of a reaction, at -5.42 eV in r²SCAN+rVV10; its class is unchecked against measurements", "r²SCAN+rVV10": -0.95, "rev-vdW-DF2": -0.73, "RPBE-D3": -0.56, "HSE06-D3": -0.77, "ωB97M-V": -0.94}, {"member": "β-Si₃N₄(0001) with 6.0 F and 6.0 NH per nm²", "note": "0.7 per nm²; no bond to the surface; its class is unchecked against measurements", "r²SCAN+rVV10": -0.35, "rev-vdW-DF2": -0.22, "RPBE-D3": -0.2, "HSE06-D3": -0.23, "ωB97M-V": -0.32}, {"member": "β-Si₃N₄(0001) with 6.0 NH₂ and 6.0 NH per nm²", "note": "0.7 per nm²; no bond to the surface; its class is unchecked against measurements", "r²SCAN+rVV10": -0.48, "rev-vdW-DF2": -0.37, "RPBE-D3": -0.38, "HSE06-D3": -0.39, "ωB97M-V": -0.48}, {"member": "β-Si₃N₄(0001) with 6.0 OH and 6.0 NH per nm²", "note": "0.7 per nm²; no bond to the surface; counted from a metastable form of the clean slab; its class is unchecked against measurements", "r²SCAN+rVV10": -0.36, "rev-vdW-DF2": -0.25, "RPBE-D3": -0.21, "HSE06-D3": -0.24, "ωB97M-V": -0.34}], "agreement": {"margin": 0.05, "all methods": {"on_each_member's_sign": {"agree": 4, "disagree": 0}, "on_each_pair's_order": {"agree": 5, "disagree": 0, "too_close_to_tell": 1}}, "rev-vdW-DF2 against r²SCAN+rVV10": {"on_each_member's_sign": {"agree": 4, "disagree": 0}, "on_each_pair's_order": {"agree": 5, "disagree": 0, "too_close_to_tell": 1}, "mean_difference": 0.142, "mean_absolute_difference_as_percent_of_the_mean_size": 26.6, "mean_absolute_difference_in_changes_between_members_as_percent_of_their_mean_size": 18.2}, "RPBE-D3 against r²SCAN+rVV10": {"on_each_member's_sign": {"agree": 4, "disagree": 0}, "on_each_pair's_order": {"agree": 5, "disagree": 0, "too_close_to_tell": 1}, "mean_difference": 0.197, "mean_absolute_difference_as_percent_of_the_mean_size": 36.9, "mean_absolute_difference_in_changes_between_members_as_percent_of_their_mean_size": 45.3}, "HSE06-D3 against r²SCAN+rVV10": {"on_each_member's_sign": {"agree": 4, "disagree": 0}, "on_each_pair's_order": {"agree": 5, "disagree": 0, "too_close_to_tell": 1}, "mean_difference": 0.127, "mean_absolute_difference_as_percent_of_the_mean_size": 23.8, "mean_absolute_difference_in_changes_between_members_as_percent_of_their_mean_size": 14.1}, "ωB97M-V against r²SCAN+rVV10": {"on_each_member's_sign": {"agree": 4, "disagree": 0}, "on_each_pair's_order": {"agree": 5, "disagree": 0, "too_close_to_tell": 1}, "mean_difference": 0.015, "mean_absolute_difference_as_percent_of_the_mean_size": 2.8, "mean_absolute_difference_in_changes_between_members_as_percent_of_their_mean_size": 5.2}}}]}